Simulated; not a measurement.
{"reaction": "Ir(EtCp)(chd) + CH3OH → Ir(CH3O)(chd) + EtCpH", "what": "Protolysis in the gas: the CH3O of CH3OH takes the place of EtCp on Ir, and that leaves with its H.", "abbreviations": {"EtCpH": "1-ethylcyclopentadiene, C7H10", "EtCp": "ethylcyclopentadienyl, C7H9", "chd": "1,3-cyclohexadiene, C6H8"}, "about": "One reaction of two uncharged molecules in the gas. The first is a precursor for atomic layer or chemical vapour deposition, a fragment of one or the product of its earlier exchanges, and the other a co-reactant, etchant, by-product or radical that it may meet. Such reactions run where doses overlap, and are only analogues of those on a surface. The reaction was listed by rule, so the same pair may react faster in another way, and its molecules may never have been made. Each is taken as a monomer, though some, such as BH3 and many of Al's, dimerise. Formulas show which atoms are joined, and no multiple bonds.", "method": {"program": "PySCF 2.15.1, in Gaussian basis sets with density fitting. Elements beyond Kr have scalar-relativistic core potentials, and lighter ones no relativity.", "search": "The learned potential OrbMol-v2 searched each molecule's shapes, conformers and spins. It sought the path from random guesses with the bonds half made, and by drawing the free molecules together, and followed each saddle down on both sides. Isomers of one complex are taken to interconvert freely.", "structures": "The lowest few forms of each molecule and the lowest path's saddles were relaxed in ωB97X-D3(BJ), in def2-TZVP with def2-SVP on C and H. So were that path's intermediates, and the reactants' complex and the deepest one where the potential binds them by over 34 kJ/mol, in one whole spin. That functional also gave the harmonic vibrations (by finite differences), the dipoles, the Mayer bond orders and the Hirshfeld charges, whose free atoms are spherical, spin-restricted Hartree–Fock ones.", "energies": "Single points on those structures in def2-TZVPD, with no counterpoise correction. ωB97M-V is the main method, and each molecule has the spin that is lowest in it. Open shells are unrestricted, and so is a singlet saddle, pair's complex or molecule with a partly filled d shell, where ωB97X-D3(BJ) finds that lower. Those states were tested for stability only in that functional, from which the others start. The d⁰ molecules of Cr, Ru and Os were tested too, unless a doubt says otherwise, but are taken as open shells only where all four functionals prefer that by 8 kJ/mol or more, since exact exchange favours it. Other singlet molecules are restricted and untested. r²SCAN has no exact exchange, and usually puts barriers too low. Spin–orbit coupling is left out, but for the levels of free O, OH and halogen atoms, which are from separate first-order PBE0 runs in our DFT code.", "thermal_terms": "Ideal gases at 1 bar, of rigid rotors with unscaled harmonic vibrations, each in one conformer. The entropy of modes under about 100 cm⁻¹ is damped by Grimme's formula. All the methods share these terms.", "rates": "Transition-state theory from the free reactants over each saddle, with Eckart's tunnelling. That is in series with their meeting, as hard spheres 5 Å across, and with the products' parting, by detailed balance with such a meeting (or for a single product, with its falling apart at kT/h). They're forward rates, in the limit of high pressure, with any complex in a steady state. An error of 10 kJ/mol changes one eightfold at 300 °C. The shared entropies' error can be tenfold too, and isn't in the spread."}, "known_errors": ["Against measurements on small molecules, ωB97M-V missed three of our five marks. Its reaction enthalpies are off by 7 kJ/mol on average (8%) in 27 cases with no transition metal, which passed, and by 20 (24%) in 14 with one, which missed. Its 16 rates of abstraction are off threefold on average, which passed. Its 12 other rates are off twentyfold, and their changes between like cases by 106%, which missed. The worst are its only two of transition metals: Ti(NMe2)4 with NH3 is ten million times too slow, for no known reason, and Fe(CO)4 with H2, which changes spin, 20,000 times too fast. Its 20 activation energies are off by 7 kJ/mol (42%), which missed. In that order CCSD(T), which lacks that Ti case, is off by 6%, 16%, elevenfold, eightfold and 21%. Four more cases have no calculated rate. Nearly all the rates are of silanes and germanes, and none is of Mo, W, Ru, Rh or Ir, nor of an exchange between centres, a silylation, an addition to an oxo or a transfer of O.", "In 47 random cases with a rate, most of them small, a separate search from other random starts gave one over ten times higher in 1 (2%), by 300,000 times, and over ten times lower in 2.", "DFT refines only the potential's lowest saddle for a stage, unless that fails. "], "molecules": {"Ir(EtCp)(chd)": {"spin": "singlet", "reacting_bonds": ["Ir–C 2.19 Å, order 0.48; summed over that group's 5 donor atoms, 2.12"], "charges_e": ["Ir +0.15"], "dipole_D": 1.07, "symmetry_number": 1}, "CH3OH": {"spin": "singlet", "reacting_bonds": ["H–O 0.96 Å, order 0.98"], "dipole_D": 1.78, "symmetry_number": 1}, "Ir(CH3O)(chd)": {"spin": "singlet", "reacting_bonds": ["Ir–O 1.88 Å, order 0.93"], "charges_e": ["Ir +0.20"], "dipole_D": 1.86, "symmetry_number": 1}, "EtCpH": {"spin": "singlet", "reacting_bonds": ["H–C 1.11 Å, order 0.92"], "dipole_D": 0.76, "symmetry_number": 1}}, "reaction_enthalpy_at_298_K_kJ_mol": {"ωB97M-V": 182.6, "PW6B95-D3(BJ)": 175.5, "PBE0-D3(BJ)": 174.8, "r²SCAN-D4": 149.7, "range": "32.9 kJ/mol, 19% of their mean size", "signs": "agree"}, "of_which_zero_point_kJ_mol": -2.5, "reaction_entropy_at_298_K_J_mol_K": 33.9, "ωB97M-V_reaction_free_energy_at_1_bar_kJ_mol": {"100 °C": 170.2, "200 °C": 167.3, "300 °C": 164.6, "400 °C": 162.0}, "paths": [{"whole_spin": "singlet", "tries": 184, "path": "The lowest found. A lower one may exist.", "stages": [{"saddle_between": "the reactants' complex and the products' complex, by descents on the potential, whose saddle is like this one", "imaginary_mode_cm-1": "1289i", "enthalpy_over_the_free_reactants_at_298_K_kJ_mol": {"ωB97M-V": 147.9, "PW6B95-D3(BJ)": 149.0, "PBE0-D3(BJ)": 131.3, "r²SCAN-D4": 105.0, "range": "44.0 kJ/mol, 33% of their mean size", "signs": "agree"}, "of_which_zero_point_kJ_mol": -10.3, "entropy_at_298_K_J_mol_K": -163.9, "parting": ["Ir–C 2.31 Å, order 0.42; summed over that group's 5 donor atoms, 0.93", "H–O 1.21 Å, order 0.43"], "forming": ["Ir–O 2.04 Å, order 0.47", "H–C 1.40 Å, order 0.49"], "charge_on_the_first_reactants_atoms_e": -0.01, "structure_Å": "Ir 0.00 0.00 0.00; C 1.34 -1.82 4.39; H 1.88 -2.21 5.27; H 0.56 -2.54 4.13; H 2.05 -1.77 3.55; C 0.74 -0.44 4.68; H 1.54 0.25 5.01; H 0.03 -0.52 5.52; C 0.03 0.16 3.49; C 0.45 1.25 2.76; H 1.36 1.84 2.95; C -0.49 1.50 1.69; H -0.57 2.44 1.15; C -1.49 0.50 1.76; H -2.46 0.54 1.27; C -1.15 -0.39 2.87; H -1.91 -0.97 3.41; C 1.54 0.37 -1.37; H 2.58 0.32 -1.04; C 0.75 1.55 -1.17; H 1.17 2.45 -0.71; C -0.64 1.36 -1.44; H -1.31 2.17 -1.11; C -1.11 0.63 -2.69; H -1.07 1.31 -3.56; H -2.16 0.35 -2.56; C -0.25 -0.63 -2.92; H -0.87 -1.54 -2.92; H 0.25 -0.60 -3.91; C 0.80 -0.77 -1.83; H 1.34 -1.73 -1.81; C 0.76 -2.86 0.89; H 0.57 -3.38 -0.06; H 1.82 -2.54 0.91; H 0.59 -3.56 1.72; O -0.12 -1.76 1.02; H -0.53 -1.36 2.08"}], "lowest_complexes_found": [{"what": "the products' complex", "enthalpy_over_the_free_reactants_at_298_K_kJ_mol": {"ωB97M-V": 90.6, "PW6B95-D3(BJ)": 93.5, "PBE0-D3(BJ)": 81.7, "r²SCAN-D4": 53.8, "range": "39.7 kJ/mol, 50% of their mean size", "signs": "agree"}, "entropy_at_298_K_J_mol_K": -164.0, "parting": ["Ir–C 2.21 Å, order 0.57; summed over that group's 5 donor atoms, 1.11", "H–O 4.60 Å, order 0.00"], "forming": ["Ir–O 1.94 Å, order 0.79", "H–C 1.10 Å, order 0.93"], "charge_on_the_first_reactants_atoms_e": 0.19}]}], "rates": {"°C": [100, 200, 300, 400], "log10_rate_constant_cm3_per_molecule_and_s": {"ωB97M-V": [-35.8, -31.3, -28.4, -26.3], "PW6B95-D3(BJ)": [-35.9, -31.4, -28.5, -26.4], "PBE0-D3(BJ)": [-33.5, -29.5, -26.8, -25.0], "r²SCAN-D4": [-29.8, -26.6, -24.4, -22.9], "range": [6.1, 4.8, 4.1, 3.5]}, "ωB97M-V_log10_chance_per_collision": [-26.4, -22.0, -19.1, -17.0], "ωB97M-V_limited_at_300_°C_by": "a saddle", "ωB97M-V_tunnelling_factor_at_the_highest_saddle": [1.0, 1.0, 1.0, 1.0]}, "doubts": ["Some of these results are doubtful; see the notes after them."], "notes_on_the_results": {"doubts": ["On the potential the singlet saddle's descent towards the reactants stops in a strained form, about 111 kJ/mol over them. The way between the two wasn't sought, so the barrier may be higher."]}, "run_times": ["search over shapes, conformers and spins, with the learned potential OrbMol-v2 (31 atoms): 228 s on 16 vCPUs (AMD EPYC).", "ωB97X-D3(BJ) relaxations and vibrations, and single points in four functionals, in PySCF (31 atoms): 3,992 s on 16 vCPUs (AMD EPYC).", "search over shapes, conformers and spins, with the learned potential OrbMol-v2, 3 runs (6 to 20 atoms): 12 to 71 s each on 4 vCPUs (AMD EPYC, Intel Xeon).", "ωB97X-D3(BJ) relaxations and vibrations, and single points in four functionals, in PySCF, 2 runs (6 to 17 atoms): 31 to 633 s each on 4 vCPUs (AMD EPYC).", "ωB97X-D3(BJ) relaxations and vibrations, and single points in four functionals, in PySCF (20 atoms): 1,693 s on 8 vCPUs (AMD EPYC).", "search for a reaction's path, with the learned potential OrbMol-v2, 2 runs (37 atoms): 2,704 to 2,842 s each on 16 vCPUs (AMD EPYC).", "ωB97X-D3(BJ) saddle search and vibrations, and single points in four functionals, in PySCF (37 atoms): 6,529 s on 16 vCPUs (AMD EPYC).", "ωB97X-D3(BJ) relaxation of a complex, its vibrations, and single points in four functionals, in PySCF (37 atoms): 6,228 s on 16 vCPUs (AMD EPYC)."]}